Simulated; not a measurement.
{"film": "amorphous In–Nb oxide (In:Nb = 5:1)", "defect": "an oxygen vacancy", "series": "Oxygen vacancies in amorphous In–Nb oxide (In:Nb = 5:1), from site to site", "method": "Plane-wave PAW DFT in our DFT code, at the one k-point (¼, ¼, ¼) and at the film's own fixed lattice. r²SCAN found the structures, with the middle of a smooth cutoff at 330 eV in the searches and then at 540 eV. HSE06, DD-PBE0 and HISS are single points at those structures, at 510 eV. DD-PBE0 has 1/ε∞ = 0.242 of exact exchange, by the film's calculated ε∞, and HISS is a double range-separated hybrid. An even number of electrons was relaxed without spin, and then tested for a lower magnetic state in r²SCAN, but in the hybrids' single points only at saddles with a narrow gap, and where Nb has about a fifth or more of r²SCAN's highest filled level. \"HSE06, relaxed\" is no single point, but has each structure converged again in HSE06. At each charge DFT relaxed starting structures about the site, and for a full shell that stayed there a learned potential proposed more. The lowest form at the site was taken, which needn't be the lowest in the cell. Where hops were searched, it then settled, step by step, into any lower minimum that it reaches with its electrons kept, either over less than 0.2 eV or, if that minimum is no hop away, by a way no higher than its lowest hop. Values are for the settled form unless they say otherwise. No search was made for single electrons on one or two Nb ions, which r²SCAN may not hold. A vacancy lies at that O site of the perfect film which is left over when all O are matched to those by the least movement, so it can move while trapped electrons stay on some of the same metals. An ionised one often settles at another site, and its main level then includes that move. Annealing, which wasn't done, would let an ionised one find lower sites and the glass close up further about it, and so raise its levels. Where no other start held two electrons, some moved metals or an O by 1 to 3 Å to make room for them, and how fast such a form arises is unknown. A hop moves an O or H by over 1.5 Å to another site, or changes what an H is bonded to. It keeps any trapped electrons at every minimum and saddle on its way, and in r²SCAN has a barrier back of at least 0.15 eV. Its barrier is r²SCAN's highest saddle over the start, with no zero-point energy or correction for images. Where it has several, those within 0.1 eV of that one were tested too, and some lower ones, as where its prefactor is large. Its rate adds the waiting time over any of them that lengthens the wait by a quarter or more in some method. An untested one may still be the slowest. A rate is along that one way, and counts no time in any minimum but the start. A hop's end may fall further. A single hop may be undone, so these aren't the activation energies of diffusion. Climbing-image nudged elastic bands (NEBs) ran towards the likeliest neighbouring minima. A saddle was sought at each hump, and any that converged was relaxed down both sides, until saddles, or NEBs with no hump, joined the two ends, or a few rounds had run. The lowest hops found are given, with each sort of end in turn. Rates are from harmonic transition-state theory with quantum modes and no thermal expansion, times Skodje and Truhlar's tunnelling factor for a parabolic barrier. A prefactor is one saddle's rate divided by exp(−barrier/kT), so it includes the zero-point energy, which the barrier leaves out. Every method's rate has r²SCAN's prefactor, in which any other mode within 15 cm⁻¹ of zero counts as 15. The modes are the whole cell's, at the lower cutoff. Structures and charges are r²SCAN's. A metal counts as bonded to O and to H within 2.65 and 2.45 Å for In and 2.65 and 2.35 Å for Nb. A bond to O is broken or made if it passes that by 0.15 Å on both sides. Coordinates are in Å from the O, the vacant site, the H or the middle of two H.", "film's_making": "The film is modelled by 6 cubic and periodic cells of 160 atoms, with no surface and no hydrogen of their own. They're fully oxidised (In at +3, Nb at +5), so no cation dopes them, and they have no carriers. A learned potential cooled each from a melt, at 30 K/ps from 1,900 to 700 K, at no pressure. Its cations began mixed at random, and cells so small can't show whether they would separate. r²SCAN relaxed the cells to zero pressure, though a cube keeps a shear stress, mostly of 1 to 2 GPa, and aged them: it put a vacancy (neutral, and +2) or a proton at each O, or a hydride beside each metal atom, relaxed, undid that and relaxed again, and kept forms that were over 0.04 eV lower with no O–O or metal–metal bond. A wider search can still find lower ones. A sputtered or ALD film isn't made so, and its structure may differ.", "known_errors": "A random sample of defects was repeated, across some tens of amorphous oxides of In or Sn with various other cations. At the same structures, 55 r²SCAN barriers differed in VASP by 0.04 eV (root mean square; 5% of their mean). Against the RPA at the same structures, 227 barriers differed by 14% of their mean in r²SCAN, 8% in HSE06, 7% in DD-PBE0 and 18% in HISS (root mean squares). On average r²SCAN's were 7% lower, and HISS's 7% higher. The following tests are of the same methods in amorphous In–Ga–Zn oxides, and not in this film. At 34 sites r²SCAN's search was repeated with twice the effort and another seed. Of their 50 lowest barriers, 37 stayed within 0.05 eV. The rest moved by a median of 24%, and three several-fold, mostly as the defect began in another form. At the full cutoff and with opposite finite differences, 12 hops' r²SCAN prefactors moved by 0.08 of a decade (root mean square; 20%), but the harmonic approximation itself wasn't tested. Converged again in cells eight times as large, in r²SCAN at the lower cutoff, 61 barriers moved by 0.10 eV (root mean square; 12% of their mean), and most where the defect rearranges the film widely. Nine more had saddles whose filled level lay over r²SCAN's conduction edge or within 0.3 eV of it, and at least four of those ionised. Even with their electrons kept at the defect, the nine fell by 25% on average (17% in HSE06 at those structures), and two by over 75%. ", "lab_check": "Nothing that this method gives for defects in this film has been checked against measurements. Against six measured amorphous oxides with Sn or Mg, HSE06's gaps were on average 31% too narrow, and HISS's and DD-PBE0's 12 and 15% off (root mean squares). What follows is of the same method in oxides of In, Ga and Zn alone. We found no measured barrier or rate that is known to be this defect's, so these values are unchecked. Models of films' anneals and transistors' drift that were built on like calculations have missed their tests against measurements.", "cell": {"atoms": "In50 Nb10 O100", "side_Å": 12.85, "film's_density_g/cm³": 6.45}, "site": "cell 4, site 155 (In2Nb), an O that was chosen at random, apart from its cell's others", "charges": [{"charge": "+2", "start": {"vacant_O_site_in_the_perfect_film": {"its_metals_(and_how_many_O_each_has)": "Nb at 2.03 Å (6 O), In at 2.10 Å (7 O), In at 2.12 Å (5 O)", "Bader_charge_e": -1.25, "electron's_potential_energy_over_the_mean_at_O_eV": 0.03}}, "search": "15 relaxations at neighbouring places, 23 NEBs and 25 saddles", "hops": [{"hop": "the vacancy moves", "saddles_on_the_way": 3, "at_the_highest": "a rearrangement on the way", "film's_change": {"furthest_move": "O by 2.07 Å", "move_over_0.5_Å": "3 O and 1 Nb", "bonds_broken": "3 In–O and 2 Nb–O", "bonds_made": "2 In–O and 2 Nb–O"}, "saddle": {"its_unstable_mode_moves_most": "O", "moving_O's_metals": "In at 2.07 Å (5 O), Nb at 2.13 Å (6 O), Nb at 2.50 Å (6 O)", "atoms_within_3.5_Å_of_the_moving_O_xyz": "O 0.00 0.00 0.00; In -0.32 -1.92 -0.69; Nb 1.85 0.63 -0.86; O 0.35 2.09 -1.31; Nb -1.53 1.58 -1.20; O 1.03 -0.79 -2.16; O 1.93 1.60 0.91; In 0.80 -0.77 2.44; In 0.01 2.33 1.47; O -1.95 1.87 0.66; O -0.56 0.71 2.77; O 0.20 -2.53 1.45; O -1.47 0.26 -2.55; O 3.06 -0.65 -0.42", "imaginary_wavenumber_cm⁻¹": 88}, "end": {"metals_about_the_emptied_site": "In2Nb"}, "end_over_the_start_eV": {"r²SCAN": 0.16, "HSE06": 0.07, "DD-PBE0": 0.07, "HISS": 0.02, "HSE06, relaxed": 0.05}, "barrier_eV": {"r²SCAN": 0.47, "HSE06": 0.36, "DD-PBE0": 0.37, "HISS": 0.32, "HSE06, relaxed": 0.35}, "barrier's_range_across_methods": {"eV": 0.15, "percent_of_their_mean": 39}, "zero-point_change_eV": 0.01, "other_saddles_that_slow_it": [{"over_r²SCAN's_highest_eV": {"r²SCAN": -0.01, "HSE06": -0.06, "DD-PBE0": -0.05, "HISS": -0.03}, "imaginary_wavenumber_cm⁻¹": 66, "zero-point_change_eV": 0.02, "prefactor_THz": {"100 °C": 31.0, "250 °C": 39.0, "400 °C": 43.0}}, {"over_r²SCAN's_highest_eV": {"r²SCAN": -0.16, "HSE06": -0.08, "DD-PBE0": -0.08, "HISS": -0.03}, "imaginary_wavenumber_cm⁻¹": 84, "zero-point_change_eV": -0.01, "prefactor_THz": {"100 °C": 16.0, "250 °C": 17.0, "400 °C": 17.0}}], "rates": {"100 °C": {"prefactor_THz": 15.0, "log10_of_the_rate_per_second": {"r²SCAN": 6.7, "HSE06": 8.2, "DD-PBE0": 8.1, "HISS": 8.7, "HSE06, relaxed": 8.4}, "range_in_decades": 1.9}, "250 °C": {"prefactor_THz": 17.0, "log10_of_the_rate_per_second": {"r²SCAN": 8.6, "HSE06": 9.6, "DD-PBE0": 9.6, "HISS": 9.9, "HSE06, relaxed": 9.8}, "range_in_decades": 1.3}, "400 °C": {"prefactor_THz": 18.0, "log10_of_the_rate_per_second": {"r²SCAN": 9.6, "HSE06": 10.4, "DD-PBE0": 10.3, "HISS": 10.6, "HSE06, relaxed": 10.5}, "range_in_decades": 1.0}}, "notes": ["Its rates count the other saddles given too, while the barrier and the prefactor beside them are those of r²SCAN's highest alone. A height over it is from single points at both saddles, as the search left them, with spin tested only at a narrow gap. Relaxed HSE06 takes HSE06's."]}, {"hop": "the vacancy moves", "saddles_on_the_way": 3, "film's_change": {"furthest_move": "O by 2.42 Å", "move_over_0.5_Å": "8 O, 2 In and 2 Nb", "bonds_broken": "9 In–O and 1 Nb–O", "bonds_made": "9 In–O and 2 Nb–O"}, "saddle": {"its_unstable_mode_moves_most": "O", "moving_O's_metals": "In at 2.06 Å (5 O), In at 2.19 Å (5 O), In at 2.37 Å (6 O), In at 2.59 Å (6 O)", "atoms_within_3.5_Å_of_the_moving_O_xyz": "O 0.00 0.00 0.00; In -1.79 -0.64 0.78; In -0.87 1.21 -1.60; In 1.98 -1.28 0.28; In 1.62 1.84 0.85; O 2.48 0.62 -0.62; O -2.33 1.59 -0.12; O 0.12 -0.32 -2.86; O 1.98 -0.05 2.11; O -0.04 -2.86 -0.57; Nb 0.19 -2.18 -2.23; O 0.29 2.18 2.40; O -1.73 0.09 2.78; In 0.28 0.28 3.41; O 2.14 -1.77 -2.03", "imaginary_wavenumber_cm⁻¹": 74}, "end": {"metals_about_the_emptied_site": "In4"}, "end_over_the_start_eV": {"r²SCAN": -0.39, "HSE06": -0.5, "DD-PBE0": -0.5, "HISS": -0.65}, "barrier_eV": {"r²SCAN": 0.92, "HSE06": 0.92, "DD-PBE0": 0.92, "HISS": 1.03, "HSE06, relaxed": 0.89}, "barrier's_range_across_methods": {"eV": 0.14, "percent_of_their_mean": 15}, "zero-point_change_eV": -0.03, "rates": {"100 °C": {"prefactor_THz": 690.0, "log10_of_the_rate_per_second": {"r²SCAN": 2.4, "HSE06": 2.4, "DD-PBE0": 2.4, "HISS": 0.9, "HSE06, relaxed": 2.8}, "range_in_decades": 1.8}, "250 °C": {"prefactor_THz": 730.0, "log10_of_the_rate_per_second": {"r²SCAN": 6.0, "HSE06": 6.0, "DD-PBE0": 6.0, "HISS": 4.9, "HSE06, relaxed": 6.3}, "range_in_decades": 1.3}, "400 °C": {"prefactor_THz": 760.0, "log10_of_the_rate_per_second": {"r²SCAN": 8.0, "HSE06": 8.0, "DD-PBE0": 8.0, "HISS": 7.2, "HSE06, relaxed": 8.2}, "range_in_decades": 1.0}}, "notes": ["At the end, relaxing in HSE06 led to another structure, with a move of 1.4 Å, so that has no value."]}, {"hop": "the vacancy moves", "saddles_on_the_way": 4, "film's_change": {"furthest_move": "O by 2.95 Å", "move_over_0.5_Å": "7 O and 2 Nb", "bonds_broken": "6 In–O and 1 Nb–O", "bonds_made": "7 In–O and 1 Nb–O"}, "saddle": {"its_unstable_mode_moves_most": "O", "moving_O's_metals": "Nb at 1.86 Å (5 O), In at 2.09 Å (5 O)", "atoms_within_3.5_Å_of_the_moving_O_xyz": "O 0.00 0.00 0.00; Nb -0.13 -0.94 1.60; In -1.69 0.73 -0.99; O 1.93 -0.61 1.56; O -2.06 -1.03 1.28; In 2.26 1.48 0.57; O 2.43 0.05 -1.33; O -0.64 0.36 -2.71; O 1.29 2.40 -1.07; O -2.50 1.83 0.74; O -0.20 -0.08 3.24; In 2.29 -1.97 -1.19; In 1.24 1.23 -2.76; O 0.59 -2.35 -2.43", "imaginary_wavenumber_cm⁻¹": 107}, "end": {"metals_about_the_emptied_site": "In2Nb"}, "end_over_the_start_eV": {"r²SCAN": 0.48, "HSE06": 0.45, "DD-PBE0": 0.45, "HISS": 0.48, "HSE06, relaxed": 0.46}, "barrier_eV": {"r²SCAN": 1.85, "HSE06": 1.77, "DD-PBE0": 1.78, "HISS": 1.85, "HSE06, relaxed": 1.8}, "barrier's_range_across_methods": {"eV": 0.08, "percent_of_their_mean": 5}, "zero-point_change_eV": 0.01, "rates": {"100 °C": {"prefactor_THz": 8.6, "log10_of_the_rate_per_second": {"r²SCAN": -12.0, "HSE06": -11.0, "DD-PBE0": -11.1, "HISS": -12.1, "HSE06, relaxed": -11.4}, "range_in_decades": 1.1}, "250 °C": {"prefactor_THz": 11.0, "log10_of_the_rate_per_second": {"r²SCAN": -4.8, "HSE06": -4.0, "DD-PBE0": -4.1, "HISS": -4.8, "HSE06, relaxed": -4.3}, "range_in_decades": 0.8}, "400 °C": {"prefactor_THz": 12.0, "log10_of_the_rate_per_second": {"r²SCAN": -0.8, "HSE06": -0.2, "DD-PBE0": -0.3, "HISS": -0.8, "HSE06, relaxed": -0.4}, "range_in_decades": 0.6}}}]}, {"charge": "0", "start": {"vacant_O_site_in_the_perfect_film": {"its_metals_(and_how_many_O_each_has)": "Nb at 2.03 Å (6 O), In at 2.10 Å (7 O), In at 2.12 Å (5 O)", "Bader_charge_e": -1.25, "electron's_potential_energy_over_the_mean_at_O_eV": 0.03}, "trapped_electrons": {"of_the_highest_filled_level": "In with 4 O has 21% (and gains 0.62 e), In with 5 O has 18% (and gains 0.51 e)", "closest_of_those_metals": "In–In at 2.99 Å, against 3.65 in the perfect film"}}, "search": "16 relaxations at neighbouring places, 12 NEBs and 20 saddles", "ionising": "It can give electrons to the conduction band. In r²SCAN the lowest such way found has its top 0.32 eV over the start. That is only an upper bound, and has no rate, since the band lies well over its true edge at this k-point. That way is lower than any hop that was found at this charge, so in r²SCAN it would probably ionise first.", "hops": [{"hop": "the vacancy moves", "saddles_on_the_way": 2, "at_the_highest": "a rearrangement on the way", "film's_change": {"furthest_move": "O by 3.42 Å", "move_over_0.5_Å": "2 O and 1 In", "bonds_broken": "2 In–O", "bonds_made": "1 In–O and 1 Nb–O"}, "saddle": {"its_unstable_mode_moves_most": "In", "moving_O's_metals": "Nb at 1.97 Å (6 O), In at 2.13 Å (4 O), Nb at 2.20 Å (6 O)", "atoms_within_3.5_Å_of_the_moving_O_xyz": "O 0.00 0.00 0.00; Nb 0.96 1.59 -0.65; In 0.85 -0.24 1.94; Nb -2.00 -0.05 -0.91; O -1.12 1.76 -1.24; O -0.99 -1.48 -1.75; O -2.36 -0.29 0.89; O 0.74 2.00 1.43; O 1.33 0.63 -2.20; In 2.60 -1.81 -0.05; O -0.14 -1.88 2.71; O 2.87 1.67 -0.27; In 0.23 -0.75 -3.32", "imaginary_wavenumber_cm⁻¹": 166}, "end": {"trapped_electrons": {"of_the_highest_filled_level": "In with 4 O has 23% (and gains 0.65 e), In with 4 O has 15% (and gains 0.43 e)", "closest_of_those_metals": "In–In at 2.85 Å, against 3.24 in the perfect film"}, "metals_about_the_emptied_site": "In3"}, "end_over_the_start_eV": {"r²SCAN": -0.57, "HSE06": -0.59, "DD-PBE0": -0.59, "HISS": -0.71, "HSE06, relaxed": -0.58}, "barrier_eV": {"r²SCAN": 1.88, "HSE06, relaxed": 2.05}, "barrier's_range_across_methods": {"eV": 0.17, "percent_of_their_mean": 9}, "zero-point_change_eV": -0.03, "notes": ["At the saddle, in HSE06, DD-PBE0 and HISS, the electrons lie in the conduction band, so there is no value.", "At the saddle, in r²SCAN and relaxed HSE06, the highest filled level lies over the conduction edge or within 0.3 eV of it, so in a larger cell the band may take its electrons.", "At the saddle, in HSE06, DD-PBE0 and HISS, two electrons are unpaired, though the structure was found without spin.", "At the saddle, the program warns of gap_may_close in HSE06, DD-PBE0, HISS and relaxed HSE06."]}], "notes": ["The search went on past any minimum in which its electrons stayed on the same two metals, or in the same lone pair of a Sn, Sb or Ge, and counted that as its own site."]}], "note_on_the_runs": "A run of rough relaxations has up to four, with the time of all and the steps of the longest.", "run_times": ["rough r²SCAN relaxations of a search, in our DFT code, 8 runs (159 atoms): 483 to 1,957 s each on 4 vCPUs (AMD EPYC, Intel Xeon).", "rough r²SCAN bands, with their saddles and descents, in our DFT code, 35 runs (159 atoms): 338 to 5,514 s each on 4 vCPUs (AMD EPYC, Intel Xeon).", "r²SCAN saddle search and single point, in our DFT code, 5 runs (159 atoms): 260 to 2,747 s each on 8 vCPUs (AMD EPYC, Intel Xeon).", "single points in HSE06, DD-PBE0, HISS, with the search for lower states, in our DFT code, 7 runs (159 atoms): 705 to 1,570 s each on 16 vCPUs (AMD EPYC, Intel Xeon).", "HSE06 saddle search and single point, in our DFT code, 4 runs (159 atoms): 758 to 3,097 s each on 16 vCPUs (AMD EPYC, Intel Xeon).", "r²SCAN relaxation and single point, in our DFT code, 4 runs (159 atoms): 213 to 600 s each on 8 vCPUs (AMD EPYC, Intel Xeon).", "HSE06 relaxation and single point, in our DFT code, 4 runs (159 atoms): 416 to 906 s each on 16 vCPUs (AMD EPYC, Intel Xeon).", "the whole cell's rough r²SCAN force constants, by finite differences, in our DFT code, 9 runs (159 atoms): 156 to 224 s each on one H100.", "single points in HSE06, DD-PBE0, HISS, with the search for lower states, in our DFT code (159 atoms): 5,146 s on 32 vCPUs (AMD EPYC).", "single points in r²SCAN, HSE06, DD-PBE0, HISS, with the search for lower states, in our DFT code, 6 runs (159 atoms): 45 to 307 s each on one H100."]}